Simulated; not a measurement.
{"formula": "LiGd2OsO6", "space_group": "P2_1/c", "property": "orbital make-up of the electronic states", "method": {"name": "r²SCAN, with Löwdin's projections of the states", "program": "our DFT code", "known_error": "In our tests on 61 crystals, our DFT code and VASP agreed within 0.05 eV on a centre and 1 point on a share nine times in ten, but another choice of orbitals often changes a share by 10 to 60% of itself, and typically moves a centre by 0.1 eV, or by 0.3 for an early metal's d and 0.7 for a metal's p."}, "notes": ["Our DFT code projects the states on free atoms' orbitals, made orthogonal by Löwdin's method, and our own script averages over energy, so counts and shares are approximate.", "A shell's centre is the mean energy of the middle 80% of its filled states, over all its element's atoms, and its marks are the means around their 10% and 90% points. Its count includes its share of the bonds, so a formally empty shell has one too.", "What a shell has below the lowest energy that is counted, as in the 2s bands of N, O and F, is left out, so its count can be short.", "r²SCAN puts Gd's filled 4f states about 3 eV too high, and its empty ones too low.", "Energies are from the valence-band top, and states are counted down to −12 eV. A shell may have gaps between its marks, so its centre is a mean and needn't be a level. Weight in a distant band can pull a mark far out, and the centre too.", "The shares of the highest filled and the lowest empty state are means over any states that are degenerate with them. Those within 0.3 eV can differ, since a flatter band nearby can outweigh that state.", "The rest of the states lies in shells that aren't named, such as most elements' outer s, or in no orbital, as between the atoms. Most metals' empty p shells aren't projected on, so their neighbours' counts and shares take in part of that weight.", "The d shell of Gd is wide enough to take in part of the neighbours' states, so its weight in the filled states can be too high.", "These states are calculated without spin–orbit coupling, which would split Gd 4f and Os 5d.", "The remaining notes are on the crystal's structure and ground state.", "A non-collinear magnetic order, of which none was calculated, may be lower.", "With spin–orbit coupling a gap in r²SCAN is usually too narrow, so it needn't be nearer the real one than the gap without.", "The magnetic orders were compared without spin–orbit coupling, which is strong on Os, and can change which is lowest.", "r²SCAN can choose the wrong magnetic order, or give one to a crystal that really has none."], "caution": "The crystal's structure or ground state is in some doubt; see the notes after the results.", "values": {"filled_shells": {"Gd 5d": {"electrons_per_atom": 1.2, "centre_eV": -4.07, "lower_mark_eV": -6.2, "upper_mark_eV": -1.9}, "Gd 4f": {"electrons_per_atom": 7.1, "centre_eV": -3.63, "lower_mark_eV": -4.0, "upper_mark_eV": -3.0}, "Os 5d": {"electrons_per_atom": 5.3, "centre_eV": -4.44, "lower_mark_eV": -6.5, "upper_mark_eV": -0.2}, "O 2p": {"electrons_per_atom": 4.9, "centre_eV": -3.51, "lower_mark_eV": -6.0, "upper_mark_eV": -1.7}}, "shares_within_0.3_eV_of_the_valence_band_top_percent": {"O 2p": 46, "Os 5d": 46, "Gd 5d": 4, "Gd 4f": 1, "the rest": 3}, "shares_within_0.3_eV_of_the_conduction_band_bottom_percent": {"Os 5d": 62, "O 2p": 29, "Gd 5d": 5, "Gd 4f": 2, "the rest": 3}, "shares_of_the_highest_filled_state_percent": {"O 2p": 49, "Os 5d": 45, "Gd 5d": 2, "Gd 4f": 1, "the rest": 2}, "shares_of_the_lowest_empty_state_percent": {"Os 5d": 62, "O 2p": 27, "Gd 5d": 6, "Gd 4f": 2, "the rest": 3}}, "structure": {"cell": {"a": 5.337, "b": 5.733, "c": 9.244, "beta": 124.49}, "sites": [["Li", "2a", 0, 0, 0], ["Gd", "4e", 0.2293, 0.0759, 0.7486], ["Os", "2d", 0.5, 0, 0.5], ["O", "4e", 0.1461, 0.182, 0.448], ["O", "4e", 0.2658, 0.708, 0.4409], ["O", "4e", 0.366, 0.0381, 0.2553]], "relaxed_in": "r²SCAN", "starting_structure": "a guess, made by putting other elements into another crystal's structure, and relaxing or resizing it with learned potentials"}, "ground_state": {"method": "r²SCAN", "program": "our DFT code", "energy_above_hull_meV_per_atom": 0, "magnetic_order": "antiferromagnetic"}, "notes_on_the_results": {"notes": ["The remaining notes are on the crystal's structure and ground state.", "In rougher runs, whose k-points may differ, another magnetic order lies only 2.3 meV per Gd or Os atom above the one that is given, and has a gap in r²SCAN that is about 0.3 eV narrower.", "The ground state's band edges weren't searched for again with spin–orbit coupling, so its gap with that may be too wide.", "Without a U, the gap in r²SCAN of a compound with moments on an open d shell can be several times too narrow."]}, "run_times": {"this_property": ["Our DFT code, r²SCAN single point with density of states (40 atoms, 4×4×4 k-mesh, 8×8×8 k-mesh for the density of states, spin-polarised): 14 min on 16 vCPUs (Intel Xeon)."]}}